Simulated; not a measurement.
{"title": "Ordered monolayers of R–SO₃H (R = octyl) on bare TiN(100)", "method": "Plane-wave PAW DFT in VASP 6.6.1, at 0 K with no vibrations. rev-vdW-DF2 relaxed the structures, and r²SCAN+rVV10, optB88-vdW and BEEF-vdW are single points on those. The three vdW-DFs use VASP's recommended PAW datasets at 500 eV, and r²SCAN+rVV10 harder ones at 600 eV. The single points have real-space projectors, a dipole correction and on a metal a finer mesh of k-points than the relaxations. Smearing is Gaussian, of 0.15 eV on a metal and otherwise 0.03, and energies are extrapolated to none. At each density, rigid molecules with extended chains were packed from random starts, the learned potential PET-MAD-S with D3 relaxed and varied the best of those, and DFT relaxed the lowest few. The free molecule is the lowest of up to four conformers, with its chain extended.", "known_errors": "This kind of calculation missed our marks against measured monolayers, each of which was compared at its measured density, or else at the one with the lowest energy per molecule. For 33 layers the change of work function was off by 0.5 to 0.6 eV (69 to 87%, by the functional), mostly too negative, which is about as poor as guessing one value. Only 8 of those were measured from a clean face, and there rev-vdW-DF2 was off by 0.4 eV (56%). The tilts of 22 were off by 23° (109%), mostly too large. The thicknesses of 13 were off by 18%, and the densities of 18 by 19%, both mostly too small. The energies are unchecked. A second, harder search of 55 random layers found a packing over 0.1 eV lower for 3 of them, by up to 0.3 eV (16%). It moved their changes of work function, which depend strongly on the packing, by about 0.14 eV (12%) on average, and by up to 1.6 eV. Finer k-points moved 16 layers' energies by at most 0.02 eV (0.3% on average). The layer is a perfect crystal with at most three molecules in its cell, on a flat face. So small a cell can space the heads unevenly, which overstates a layer's crowding. A real layer has disordered chains, domains and pinholes, and may rebuild the face, as thiolates do on Cu, Ag and Au by binding adatoms. The search started from the stated form of the head, with acidic protons free to move, so another form may be lower. No barrier to forming the layer, or to its falling apart, was calculated. The energies leave out the entropy that a gas loses on binding, and any solvent, so they don't by themselves say which density forms. ", "face": {"name": "bare TiN(100)", "made": "The slab was cut from the bulk crystal, with 4 atomic layers. The lowest 2 are held at the bulk's places. It keeps the lattice constants of r²SCAN+rVV10, and was relaxed again in each layer's own cell."}, "molecule": {"formula": "C₈H₁₈O₃S", "smiles": "OS(=O)(=O)CCCCCCCC", "R": "octyl"}, "equation": "R–SO₃H → RSO₃* + ½ H₂", "notation": "* marks what is on the face, and a negative energy is downhill from the clean face and the gas. A tilt is from the face's normal, and the thickness runs from the clean face's highest atom to each molecule's highest, both other than H, and is averaged over the cell's molecules. The change of work function is that of the vacuum level over the face, against that under the slab.", "layers": [{"molecules_per_nm²": 4.48, "area_per_molecule_Å²": 22.3, "molecules_in_the_cell": 2, "k_points": "6×6", "energy_of_the_equation_per_molecule_eV": {"rev-vdW-DF2": -3.19, "r²SCAN+rVV10": -3.55, "optB88-vdW": -3.69, "BEEF-vdW": -2.75}, "energy_per_area_in_rev-vdW-DF2_eV_per_nm²": -14.3, "change_of_work_function_eV": {"rev-vdW-DF2": 0.73, "r²SCAN+rVV10": 0.91, "optB88-vdW": 0.78, "BEEF-vdW": 0.89}, "work_function_of_the_clean_slab_eV": {"rev-vdW-DF2": 3.19, "r²SCAN+rVV10": 2.78, "optB88-vdW": 3.18, "BEEF-vdW": 3.14}, "tilt_of_each_tail_degrees": [39, 39], "thickness_Å": 11.0, "gauche_bonds_within_the_cell's_tails": 0, "each_molecule's_bonds_to_the_face_Å": ["O–Ti 2.04, O–Ti 2.10", "O–Ti 2.07, O–Ti 2.09"], "packings_relaxed_with_the_potential": 80, "DFT's_other_packings_above_it_eV_per_molecule": [0.03, 0.13]}, {"molecules_per_nm²": 3.74, "area_per_molecule_Å²": 26.8, "molecules_in_the_cell": 1, "k_points": "7×10", "energy_of_the_equation_per_molecule_eV": {"rev-vdW-DF2": -3.15, "r²SCAN+rVV10": -3.53, "optB88-vdW": -3.64, "BEEF-vdW": -2.66}, "energy_per_area_in_rev-vdW-DF2_eV_per_nm²": -11.8, "change_of_work_function_eV": {"rev-vdW-DF2": 1.08, "r²SCAN+rVV10": 1.24, "optB88-vdW": 1.12, "BEEF-vdW": 1.21}, "work_function_of_the_clean_slab_eV": {"rev-vdW-DF2": 3.2, "r²SCAN+rVV10": 2.79, "optB88-vdW": 3.2, "BEEF-vdW": 3.15}, "tilt_of_each_tail_degrees": [52], "thickness_Å": 9.5, "gauche_bonds_within_the_cell's_tails": 0, "each_molecule's_bonds_to_the_face_Å": ["O–Ti 2.07, O–Ti 2.08"], "packings_relaxed_with_the_potential": 80, "DFT's_other_packings_above_it_eV_per_molecule": [0.11, 0.11]}, {"molecules_per_nm²": 3.2, "area_per_molecule_Å²": 31.2, "molecules_in_the_cell": 2, "k_points": "5×6", "energy_of_the_equation_per_molecule_eV": {"rev-vdW-DF2": -3.24, "r²SCAN+rVV10": -3.58, "optB88-vdW": -3.71, "BEEF-vdW": -2.88}, "energy_per_area_in_rev-vdW-DF2_eV_per_nm²": -10.4, "change_of_work_function_eV": {"rev-vdW-DF2": 0.41, "r²SCAN+rVV10": 0.56, "optB88-vdW": 0.46, "BEEF-vdW": 0.54}, "work_function_of_the_clean_slab_eV": {"rev-vdW-DF2": 3.19, "r²SCAN+rVV10": 2.79, "optB88-vdW": 3.19, "BEEF-vdW": 3.15}, "tilt_of_each_tail_degrees": [58, 57], "thickness_Å": 8.6, "gauche_bonds_within_the_cell's_tails": 0, "each_molecule's_bonds_to_the_face_Å": ["O–Ti 2.07, O–Ti 2.12", "O–Ti 2.10, O–Ti 2.14"], "packings_relaxed_with_the_potential": 80, "DFT's_other_packings_above_it_eV_per_molecule": [0.07, 0.22]}], "between_the_densities": {"molecules_per_nm²_with_the_lowest_energy_per_molecule": {"rev-vdW-DF2": 3.2, "r²SCAN+rVV10": 3.2, "optB88-vdW": 3.2, "BEEF-vdW": 3.2}, "one_density_is_within_0.05_eV_of_the_lowest_in_every_method": true, "energy_of_each_added_molecule_eV": {"from 3.20 to 3.74 per nm²": {"rev-vdW-DF2": -2.6, "r²SCAN+rVV10": -3.2, "optB88-vdW": -3.2, "BEEF-vdW": -1.4}, "from 3.74 to 4.48 per nm²": {"rev-vdW-DF2": -3.4, "r²SCAN+rVV10": -3.7, "optB88-vdW": -3.9, "BEEF-vdW": -3.2}}, "note": "An added molecule's energy is a small difference between two layers, which magnifies their errors several times."}, "structure_of_one_layer": {"molecules_per_nm²": 4.48, "cell_Å": [[5.799, 3.314, 0.0], [-3.314, 5.799, 0.0], [0.0, 0.0, 36.0]], "atoms_Å": ["Ti -0.41 2.07 1.00 held", "N 1.66 2.49 1.00 held", "Ti 1.66 2.49 3.11 held", "N 3.73 2.90 3.11 held", "Ti 3.73 2.88 5.23", "N -0.00 0.00 5.26", "Ti 0.01 -0.01 7.37", "N 2.91 7.03 7.33", "Ti 1.24 4.56 1.00 held", "N 3.31 4.97 1.00 held", "Ti 3.31 4.97 3.11 held", "N -0.41 2.07 3.11 held", "Ti -0.39 2.07 5.22", "N 1.66 2.49 5.25", "Ti 1.65 2.48 7.35", "N -1.24 6.21 7.35", "Ti 2.90 7.04 1.00 held", "N -0.83 4.14 1.00 held", "Ti -0.83 4.14 3.11 held", "N 1.24 4.56 3.11 held", "Ti 1.22 4.56 5.23", "N 3.31 4.97 5.24", "Ti 3.31 4.97 7.23", "N 3.71 2.92 7.30", "Ti -1.24 6.21 1.00 held", "N 0.83 6.63 1.00 held", "Ti 0.83 6.63 3.11 held", "N 2.90 7.04 3.11 held", "Ti 2.91 7.06 5.23", "N -0.83 4.14 5.27", "Ti -0.81 4.14 7.39", "N -0.43 2.05 7.29", "Ti 3.73 2.90 1.00 held", "N 0.00 0.00 1.00 held", "Ti 0.00 0.00 3.11 held", "N -1.24 6.21 3.11 held", "Ti -1.24 6.21 5.24", "N 0.83 6.63 5.27", "Ti 0.83 6.65 7.39", "N 1.25 4.57 7.33", "O -0.61 3.90 9.46", "S 0.64 3.47 10.20", "O 1.43 2.50 9.38", "O 1.43 4.57 10.69", "C 0.05 2.52 11.58", "C 1.17 1.80 12.33", "C 0.60 1.14 13.59", "C 1.60 0.26 14.34", "C 0.98 -0.38 15.58", "C 1.91 -1.32 16.35", "C 1.23 -1.99 17.55", "C 2.15 -2.93 18.31", "H -0.46 3.26 12.22", "H -0.70 1.81 11.19", "H 1.97 2.51 12.59", "H 1.62 1.04 11.66", "H -0.29 0.54 13.32", "H 0.23 1.93 14.27", "H 2.48 0.86 14.63", "H 1.98 -0.53 13.66", "H 0.07 -0.95 15.28", "H 0.61 0.41 16.26", "H 2.29 -2.10 15.67", "H 2.80 -0.76 16.70", "H 0.84 -1.21 18.23", "H 0.34 -2.54 17.19", "H 1.63 -3.41 19.16", "H 2.54 -3.73 17.66", "H 3.02 -2.39 18.72", "O 5.73 3.13 9.43", "S 4.83 2.27 10.28", "O 3.91 3.07 11.06", "O 4.18 1.21 9.45", "C 5.91 1.42 11.41", "C 5.16 0.88 12.64", "C 6.04 -0.11 13.41", "C 5.33 -0.78 14.58", "C 6.26 -1.75 15.32", "C 5.64 -2.42 16.55", "C 6.61 -3.38 17.25", "C 6.02 -4.03 18.50", "H 6.37 0.61 10.83", "H 6.69 2.15 11.68", "H 4.24 0.37 12.30", "H 4.85 1.72 13.28", "H 6.94 0.42 13.79", "H 6.39 -0.88 12.71", "H 4.44 -1.33 14.21", "H 4.95 -0.02 15.29", "H 7.18 -1.21 15.63", "H 6.60 -2.53 14.61", "H 5.31 -1.64 17.26", "H 4.73 -2.97 16.25", "H 6.92 -4.16 16.53", "H 7.53 -2.83 17.52", "H 6.74 -4.73 18.96", "H 5.75 -3.27 19.25", "H 5.11 -4.60 18.26"]}, "run_times": ["rev-vdW-DF2 relaxation of a molecule in VASP, with the learned potential PET-MAD-S choosing the steps, 2 runs (30 atoms): 287 to 395 s each on 32 vCPUs (AMD EPYC).", "single points of a molecule in VASP, in rev-vdW-DF2, optB88-vdW, BEEF-vdW (30 atoms): 355 s on 32 vCPUs (AMD EPYC).", "single points of a molecule in VASP, in r²SCAN+rVV10 (30 atoms): 346 s on 32 vCPUs (AMD EPYC).", "rev-vdW-DF2 relaxation of a molecule in VASP, with the learned potential PET-MAD-S choosing the steps (2 atoms): 160 s on 8 vCPUs (AMD EPYC).", "single points of a molecule in VASP, in rev-vdW-DF2, optB88-vdW, BEEF-vdW (2 atoms): 206 s on 8 vCPUs (AMD EPYC).", "single points of a molecule in VASP, in r²SCAN+rVV10 (2 atoms): 183 s on 8 vCPUs (AMD EPYC).", "search over packings with the learned potential PET-MAD-S and D3, 2 runs (98 to 114 atoms): 479 to 576 s each on 32 vCPUs (AMD EPYC).", "rev-vdW-DF2 relaxation in VASP, with the learned potential PET-MAD-S choosing the steps, 12 runs (53 to 114 atoms): 975 to 5,625 s each on 32 vCPUs (AMD EPYC).", "rev-vdW-DF2 relaxation in VASP, with the learned potential PET-MAD-S choosing the steps, 5 runs (24 to 40 atoms): 1,372 to 2,972 s each on 16 vCPUs (AMD EPYC, Intel Xeon).", "single points in VASP, in rev-vdW-DF2, optB88-vdW, BEEF-vdW, 5 runs (53 to 114 atoms): 1,741 to 5,291 s each on 32 vCPUs (AMD EPYC, Intel Xeon).", "single points in VASP, in rev-vdW-DF2, optB88-vdW, BEEF-vdW, 3 runs (24 to 40 atoms): 2,056 to 4,457 s each on 16 vCPUs (AMD EPYC).", "single points in VASP, in r²SCAN+rVV10, 6 runs (24 to 114 atoms): 2,688 to 13,640 s each on 32 vCPUs (AMD EPYC).", "single points in VASP, in rev-vdW-DF2, with spin, 3 runs (53 to 114 atoms): 930 to 3,090 s each on 32 vCPUs (AMD EPYC).", "search over packings with the learned potential PET-MAD-S and D3 (53 atoms): 296 s on 16 vCPUs (AMD EPYC)."]}